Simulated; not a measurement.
{"material": "Fm-3m K₂Se(111) on P-3m1 La₂O₃(0001)", "family": "junctions of semiconductors and insulators", "design": {"substrate": "La2O3", "film": "K2Se", "fit": 1}, "method": "One abrupt interface between two stoichiometric slabs in vacuum, at 0 K, with the film strained to the substrate. Indices are on the axes of each space group's standard setting. Each crystal was relaxed beforehand in r²SCAN+rVV10 in VASP. The learned potential PET-MAD ranked its faces and endings, and with D3 chose the arrangement, and but for magnetic metals and some other magnets set the film's thinning and inner displacements and each slab's far face, which DFT holds as they are. r²SCAN+rVV10 in our DFT code (PAW, 480 eV, dipole correction) relaxed up to 6 Å on each side of the interface, and the same atoms of each slab alone, for up to three pairs of endings. The values are those of the pair with the highest work of separation less the cost of its two cuts, which is the potential's less what the bare slabs gain in DFT. Band edges are those of the unstrained bulk crystals in HSE06, plus any spin–orbit shift from r²SCAN in VASP, lined up by the atoms' potentials in each slab's middle, and followed to the interface along any field there.", "check_against_measurements": {"summary": "The valence offsets were compared with published measurements on 103 pairs, whatever face was measured, and the conduction offsets on 40, many of them derived from measured gaps. They were 0.91 and 0.93 eV off (root mean square). Half of the valence offsets were within 0.38 eV, but 19 missed by over 1 eV, and the worst by 3.9 eV. Sorted afterwards, those with a face that is said to be made neutral by a partly filled plane, or with a warning of a field, did no better than predicting no change, and those with a gap of over 6 eV were about 1.2 eV off. The work and the dipole are unchecked. About a fifth of the library was added after this comparison: most of its magnets, ordered alloys and semimetals, every crystal of over 24 atoms, and those with Pr, Nd or a noble gas.", "properties": {"valence offset": {"bar": "missed, with a mean error in a change of 0.92 eV, against a bar of 0.35 and 1.76 for predicting no change", "least_change_taken_as_resolved": "0.95 eV"}, "conduction offset": {"bar": "missed, with a mean error in a change of 0.70 eV, against a bar of 0.35 and 1.42 for predicting no change", "least_change_taken_as_resolved": "0.95 eV"}}}, "known_limit": "Our DFT code often warns that a k-mesh, which is shifted off Γ, lacks the crystal's symmetry. For 107 bulk crystals with that warning, the HSE06 gaps were within 0.1 eV of VASP's. Its effect on the slabs is untested.", "warnings": ["Nothing tests how far the two crystals would react in time, or whether this interface could be grown. Other faces, endings or oxygen contents can give very different values."], "substrate": {"formula": "La2O3", "space_group": "P-3m1", "lattice_lengths_A": [3.924, 3.924, 6.077], "face": "(0001)", "cells_in_the_ending": 1, "outer_planes_before_relaxing": "O, La at 0.7 Å, O at 2.1 Å", "on_the_relaxed_bare_face": "each element's outermost atom lies at a depth of 0.0 Å for O and 0.6 Å for La", "hse06_gap_eV": 5.27, "r2scan_rvv10_gap_without_spin_orbit_coupling_eV": 4.18, "spin_orbit_coupling_included": true, "bare_ionisation_energy_eV": 6.37, "bare_electron_affinity_eV": 1.09}, "film": {"formula": "K2Se", "space_group": "Fm-3m", "lattice_lengths_A": [7.636, 7.636, 7.636], "face": "(111)", "cells_in_the_ending": 1, "outer_planes_before_relaxing": "K, Se at 1.1 Å, K at 2.2 Å", "on_the_relaxed_bare_face": "each element's outermost atom lies at a depth of 0.0 Å for K and 1.2 Å for Se", "note": "The lattice lengths are the unstrained crystal's, and the bare levels the strained film's.", "hse06_gap_eV": 2.96, "r2scan_rvv10_gap_without_spin_orbit_coupling_eV": 2.48, "spin_orbit_coupling_included": true, "bare_ionisation_energy_eV": 3.39, "bare_electron_affinity_eV": 0.43}, "fit": "4 cells of K₂Se(111) on 7 of La₂O₃(0001), with [01-1] along [5-4-10], in 93.3 Å² and 165 atoms; the film is strained by −3.9% and −3.9% in the plane and +3.6% along its normal", "values": {"valence_offset_eV": 1.9, "conduction_offset_eV": -0.42, "work_of_separation_J_per_m2": 0.26, "shortest_distance_across_A": 2.69, "interface_dipole_eV": -1.08, "alignment": "straddling (type I), with the lower conduction edge in K₂Se and the higher valence edge in K₂Se"}, "standard_errors": {}, "definitions": {"valence_offset_eV": "The film's valence edge less the substrate's.", "conduction_offset_eV": "The film's conduction edge less the substrate's.", "work_of_separation_J_per_m2": "The energy to part the interface into two relaxed slabs, with the film still strained.", "shortest_distance_across_A": "The shortest distance between an atom of the substrate and one of the film.", "interface_dipole_eV": "How far joining raises the film's levels against the substrate's, from where a common vacuum level puts them."}, "search": ["the learned potential PET-MAD, with D3's dispersion, relaxed 32 placings, and has a work of separation of 0.36 J/m² for this one", "La₂O₃ ends, before relaxing and in one cell of its face, in O, La at 0.7 Å, O at 2.1 Å", "K₂Se ends, before relaxing and in one cell of its face, in K, Se at 1.1 Å, K at 2.2 Å"], "other_endings": [], "bonding": "shortest distance across 2.69 Å (K–O, the film's atom first); contacts within 1.17 times their covalent radii and 0.7 Å of both atoms' shortest: K–O 3.2 per nm² at 2.69 Å, K–La 1.1 per nm² at 3.28 Å", "structure": {"cell_A": [[-1.962, 10.195, 0.0], [-7.848, -6.797, 0.0], [0.0, 0.0, 53.76]], "symbols": "O La O La O O La O La O O La O La O O La O La O O La O La O O La O La O O La O La O O La O La O O La O La O O La O La O O La O La O O La O La O O La O La O O La O La O O La O La O O La O La O O La O La O O La O La O O La O La O O La O La O O La O La O K Se K K Se K K Se K K Se K K Se K K Se K K Se K K Se K K Se K K Se K K Se K K Se K K Se K K Se K K Se K K Se K K Se K K Se K K Se K K Se K", "substrate_atoms": 105, "positions_from_the_learned_potential_A": [[-5.89, -1.14, 7.18], [-3.93, -2.27, 7.81], [-5.88, -3.39, 9.34], [-5.89, -1.13, 10.84], [-3.92, -2.26, 11.51], [-5.89, -1.13, 13.28], [-3.92, -2.27, 13.93], [-5.89, -3.4, 15.42], [-5.89, -1.13, 16.91], [-3.92, -2.27, 17.57], [-5.87, -1.17, 19.32], [-3.92, -2.27, 20.05], [-5.67, -3.32, 21.58], [-5.94, -1.09, 22.96], [-3.87, -2.04, 23.74], [-7.85, 2.26, 7.18], [-5.89, 1.13, 7.81], [-7.85, 0.01, 9.34], [-7.85, 2.26, 10.84], [-5.88, 1.13, 11.51], [-7.85, 2.27, 13.28], [-5.89, 1.13, 13.93], [-7.85, 0.0, 15.42], [-7.85, 2.27, 16.91], [-5.89, 1.13, 17.57], [-7.89, 2.28, 19.32], [-5.89, 1.13, 19.98], [-7.7, 0.0, 21.42], [-7.79, 2.28, 22.96], [-5.88, 1.12, 23.69], [-3.93, 2.26, 7.18], [-1.96, 1.13, 7.81], [-3.92, 0.01, 9.34], [-3.93, 2.26, 10.84], [-1.96, 1.13, 11.51], [-3.92, 2.27, 13.28], [-1.96, 1.13, 13.93], [-3.92, 0.0, 15.42], [-3.92, 2.27, 16.91], [-1.96, 1.13, 17.57], [-3.9, 2.3, 19.32], [-2.06, 1.07, 20.0], [-4.0, 0.13, 21.42], [-3.94, 2.2, 22.96], [-1.86, 1.21, 23.54], [-5.89, 5.66, 7.18], [-3.93, 4.53, 7.81], [-5.88, 3.4, 9.34], [-5.89, 5.66, 10.84], [-3.92, 4.53, 11.51], [-5.89, 5.66, 13.28], [-3.92, 4.53, 13.93], [-5.89, 3.4, 15.42], [-5.89, 5.66, 16.91], [-3.92, 4.53, 17.57], [-5.87, 5.67, 19.34], [-3.92, 4.54, 20.05], [-5.95, 3.28, 21.42], [-6.0, 5.88, 23.27], [-4.14, 4.46, 23.75], [-7.85, -4.53, 7.18], [-7.85, 4.53, 7.81], [-7.85, -6.79, 9.34], [-7.85, -4.53, 10.84], [-7.85, 4.53, 11.51], [-7.85, -4.53, 13.28], [-7.85, 4.53, 13.93], [0.0, 0.0, 15.42], [-7.85, -4.53, 16.91], [-7.85, 4.53, 17.57], [-7.85, -4.54, 19.67], [-7.74, 4.49, 20.0], [-1.98, 9.96, 21.6], [-7.85, -4.54, 22.57], [-7.97, 4.57, 23.54], [-1.96, 5.66, 7.18], [-7.85, -2.27, 7.81], [-1.96, 3.4, 9.34], [-1.96, 5.66, 10.84], [-7.85, -2.26, 11.51], [-1.96, 5.66, 13.28], [-7.85, -2.27, 13.93], [-1.96, 3.4, 15.42], [-1.96, 5.66, 16.91], [-7.85, -2.27, 17.57], [-1.97, 5.67, 19.34], [-7.86, -2.16, 19.99], [-2.14, 3.53, 21.59], [-2.1, 5.46, 23.26], [-7.82, -2.4, 23.53], [-1.96, -1.14, 7.18], [-1.96, 7.92, 7.81], [-3.92, 6.8, 9.34], [-1.96, -1.13, 10.84], [-1.96, 7.93, 11.51], [-1.96, -1.13, 13.28], [-1.96, 7.93, 13.93], [-3.92, 6.8, 15.42], [-1.96, -1.13, 16.91], [-1.96, 7.93, 17.57], [-1.96, -1.14, 19.34], [-1.97, 7.93, 20.05], [-3.9, 6.81, 21.68], [-1.72, -1.15, 23.27], [-1.78, 7.76, 23.76], [-7.86, -4.54, 46.58], [-2.95, 1.69, 45.38], [-0.99, -0.57, 44.15], [-2.95, 1.69, 42.01], [-0.98, -0.58, 40.81], [-7.85, -4.54, 39.61], [-0.98, -0.58, 37.44], [-7.85, -4.54, 36.24], [-2.94, 1.69, 35.05], [-7.85, -4.54, 32.87], [-2.95, 1.69, 31.67], [-1.0, -0.59, 30.43], [-2.89, 1.73, 28.32], [-1.04, -0.58, 26.99], [-7.85, -4.52, 25.87], [-4.91, 3.96, 46.58], [-7.86, 3.39, 45.38], [-5.89, 1.13, 44.15], [-7.85, 3.38, 42.01], [-5.89, 1.12, 40.81], [-4.91, 3.95, 39.61], [-5.89, 1.12, 37.44], [-4.91, 3.95, 36.24], [-7.85, 3.39, 35.05], [-4.91, 3.95, 32.87], [-7.85, 3.39, 31.67], [-5.89, 1.12, 30.58], [-7.91, 3.44, 28.32], [-5.89, 1.14, 27.47], [-4.91, 3.81, 26.2], [-8.84, 0.56, 46.58], [-3.93, 6.79, 45.38], [-1.97, 4.53, 44.15], [-3.93, 6.78, 42.01], [-1.96, 4.52, 40.81], [-8.83, 0.55, 39.61], [-1.96, 4.52, 37.44], [-8.83, 0.55, 36.24], [-3.93, 6.78, 35.05], [-8.83, 0.55, 32.87], [-3.93, 6.78, 31.67], [-1.97, 4.54, 30.43], [-3.93, 6.8, 28.22], [-1.96, 4.57, 26.99], [-8.71, 0.65, 26.21], [-3.93, -1.14, 46.58], [-6.87, -1.7, 45.38], [-4.91, -3.97, 44.15], [-6.87, -1.71, 42.01], [-4.91, -3.98, 40.81], [-3.93, -1.15, 39.61], [-4.91, -3.98, 37.44], [-3.93, -1.15, 36.24], [-6.87, -1.71, 35.05], [-3.93, -1.15, 32.87], [-6.87, -1.71, 31.67], [-4.88, -3.98, 30.43], [-6.88, -1.76, 28.33], [-4.89, -4.0, 26.99], [-4.07, -1.06, 26.2]], "relaxed_positions_A": [[-5.89, -1.14, 7.18], [-3.93, -2.27, 7.81], [-5.88, -3.39, 9.34], [-5.89, -1.13, 10.84], [-3.92, -2.26, 11.51], [-5.89, -1.13, 13.28], [-3.92, -2.27, 13.93], [-5.89, -3.4, 15.42], [-5.89, -1.13, 16.91], [-3.92, -2.27, 17.57], [-5.89, -1.16, 19.34], [-3.91, -2.26, 20.05], [-5.71, -3.33, 21.55], [-5.91, -1.11, 22.94], [-3.88, -2.07, 23.71], [-7.85, 2.26, 7.18], [-5.89, 1.13, 7.81], [-7.85, 0.01, 9.34], [-7.85, 2.26, 10.84], [-5.88, 1.13, 11.51], [-7.85, 2.27, 13.28], [-5.89, 1.13, 13.93], [-7.85, 0.0, 15.42], [-7.85, 2.27, 16.91], [-5.89, 1.13, 17.57], [-7.87, 2.28, 19.34], [-5.89, 1.13, 19.99], [-7.78, 0.01, 21.42], [-7.81, 2.27, 22.94], [-5.88, 1.13, 23.58], [-3.93, 2.26, 7.18], [-1.96, 1.13, 7.81], [-3.92, 0.01, 9.34], [-3.93, 2.26, 10.84], [-1.96, 1.13, 11.51], [-3.92, 2.27, 13.28], [-1.96, 1.13, 13.93], [-3.92, 0.0, 15.42], [-3.92, 2.27, 16.91], [-1.96, 1.13, 17.57], [-3.9, 2.28, 19.34], [-2.03, 1.07, 20.01], [-3.97, 0.06, 21.42], [-3.94, 2.24, 22.94], [-1.88, 1.2, 23.49], [-5.89, 5.66, 7.18], [-3.93, 4.53, 7.81], [-5.88, 3.4, 9.34], [-5.89, 5.66, 10.84], [-3.92, 4.53, 11.51], [-5.89, 5.66, 13.28], [-3.92, 4.53, 13.93], [-5.89, 3.4, 15.42], [-5.89, 5.66, 16.91], [-3.92, 4.53, 17.57], [-5.88, 5.67, 19.34], [-3.93, 4.54, 20.05], [-5.91, 3.33, 21.42], [-5.98, 5.82, 23.22], [-4.11, 4.47, 23.71], [-7.85, -4.53, 7.18], [-7.85, 4.53, 7.81], [-7.85, -6.79, 9.34], [-7.85, -4.53, 10.84], [-7.85, 4.53, 11.51], [-7.85, -4.53, 13.28], [-7.85, 4.53, 13.93], [0.0, 0.0, 15.42], [-7.85, -4.53, 16.91], [-7.85, 4.53, 17.57], [-7.85, -4.53, 19.59], [-7.76, 4.5, 20.01], [-1.99, 10.01, 21.55], [-7.85, -4.53, 22.6], [-7.95, 4.56, 23.49], [-1.96, 5.66, 7.18], [-7.85, -2.27, 7.81], [-1.96, 3.4, 9.34], [-1.96, 5.66, 10.84], [-7.85, -2.26, 11.51], [-1.96, 5.66, 13.28], [-7.85, -2.27, 13.93], [-1.96, 3.4, 15.42], [-1.96, 5.66, 16.91], [-7.85, -2.27, 17.57], [-1.97, 5.66, 19.34], [-7.87, -2.18, 20.01], [-2.11, 3.51, 21.55], [-2.05, 5.5, 23.22], [-7.83, -2.37, 23.49], [-1.96, -1.14, 7.18], [-1.96, 7.92, 7.81], [-3.92, 6.8, 9.34], [-1.96, -1.13, 10.84], [-1.96, 7.93, 11.51], [-1.96, -1.13, 13.28], [-1.96, 7.93, 13.93], [-3.92, 6.8, 15.42], [-1.96, -1.13, 16.91], [-1.96, 7.93, 17.57], [-1.96, -1.14, 19.34], [-1.97, 7.92, 20.05], [-3.92, 6.8, 21.6], [-1.77, -1.13, 23.23], [-1.81, 7.8, 23.71], [-7.86, -4.53, 46.62], [-2.95, 1.7, 45.41], [-0.99, -0.56, 44.19], [-2.95, 1.69, 42.04], [-0.99, -0.57, 40.85], [-7.85, -4.53, 39.65], [-0.99, -0.57, 37.48], [-7.85, -4.54, 36.28], [-2.95, 1.7, 35.08], [-7.85, -4.54, 32.91], [-2.95, 1.69, 31.71], [-1.0, -0.59, 30.47], [-2.88, 1.73, 28.38], [-1.04, -0.56, 27.02], [-7.85, -4.53, 25.89], [-4.92, 3.96, 46.62], [-7.86, 3.4, 45.41], [-5.89, 1.14, 44.19], [-7.85, 3.39, 42.04], [-5.89, 1.13, 40.85], [-4.91, 3.96, 39.65], [-5.89, 1.13, 37.48], [-4.91, 3.96, 36.28], [-7.85, 3.39, 35.08], [-4.91, 3.96, 32.91], [-7.85, 3.39, 31.71], [-5.89, 1.13, 30.62], [-7.92, 3.44, 28.37], [-5.89, 1.13, 27.47], [-4.89, 3.83, 26.21], [-8.84, 0.57, 46.62], [-3.93, 6.8, 45.41], [-1.97, 4.53, 44.19], [-3.93, 6.79, 42.04], [-1.97, 4.53, 40.85], [-8.83, 0.56, 39.65], [-1.97, 4.53, 37.48], [-8.83, 0.56, 36.28], [-3.93, 6.79, 35.08], [-8.83, 0.56, 32.91], [-3.93, 6.79, 31.71], [-1.97, 4.55, 30.47], [-3.93, 6.79, 28.26], [-1.93, 4.57, 27.03], [-8.73, 0.65, 26.21], [-3.93, -1.13, 46.62], [-6.88, -1.7, 45.41], [-4.91, -3.96, 44.19], [-6.87, -1.7, 42.04], [-4.91, -3.97, 40.85], [-3.93, -1.14, 39.65], [-4.91, -3.97, 37.48], [-3.93, -1.14, 36.28], [-6.87, -1.7, 35.08], [-3.93, -1.14, 32.91], [-6.87, -1.7, 31.71], [-4.89, -3.97, 30.47], [-6.88, -1.78, 28.38], [-4.89, -4.02, 27.02], [-4.06, -1.08, 26.21]], "largest_force_eV_per_A": 0.024}, "run_times": ["structure search with the learned potential PET-MAD and D3 (165 atoms): 198 s on 16 vCPUs (AMD EPYC).", "r²SCAN+rVV10 potentials and edges of a bulk crystal in our DFT code, 2 runs (3 to 5 atoms): 5 to 6 s each on 16 vCPUs (AMD EPYC).", "HSE06 band edges of a bulk crystal in our DFT code, 2 runs (3 to 5 atoms): 7 to 11 s each on 16 vCPUs (AMD EPYC).", "r²SCAN+rVV10 relaxation of a slab in our DFT code, 3 runs (60 to 165 atoms): 42 to 645 s each on 16 vCPUs (AMD EPYC).", "r²SCAN+rVV10 single point of a slab in our DFT code (165 atoms): 328 s on 60 vCPUs (Intel Xeon).", "r²SCAN+rVV10 single point of a slab in our DFT code, 2 runs (60 to 105 atoms): 120 to 139 s each on 16 vCPUs (AMD EPYC)."]}